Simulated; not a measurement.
{"series": "Reactions of WH2Cp2 in the gas: exchange at W–Cp", "what_changes": "the other molecule", "about": "These values are gathered from the members' own records, and the series may have further members that aren't given here. A pair of members is compared in the methods that have both. The methods disagree on it if two put it in opposite orders, each by more than any stated margin, and it's otherwise too close to tell if one is within that margin. Signs are counted likewise. A percentage is null where the mean size is within the margin. Agreement between methods doesn't show that they're right.", "quantities": [{"quantity": "the reaction's enthalpy at 298 K, in kJ/mol", "methods_and_checks": ["Single points in def2-TZVPD in PySCF, on ωB97X-D3(BJ) structures (or in a few cases ωB97X-V's) that the learned potential OrbMol-v2 proposed, with harmonic thermal terms. Each is one reaction of free molecules in the gas, which was listed by rule, and the pair may react faster in another way. Against measurements on small molecules, ωB97M-V missed three of our five marks. Its reaction enthalpies are off by 7 kJ/mol on average (8%) in 27 cases with no transition metal, which passed, and by 20 (24%) in 14 with one, which missed. Its 16 rates of abstraction are off threefold on average, which passed. Its 12 other rates are off twentyfold, and their changes between like cases by 106%, which missed. The worst are its only two of transition metals: Ti(NMe2)4 with NH3 is ten million times too slow, for no known reason, and Fe(CO)4 with H2, which changes spin, 20,000 times too fast. Its 20 activation energies are off by 7 kJ/mol (42%), which missed. In that order CCSD(T), which lacks that Ti case, is off by 6%, 16%, elevenfold, eightfold and 21%. Four more cases have no calculated rate. Nearly all the rates are of silanes and germanes, and none is of Mo, W, Ru, Rh or Ir, nor of an exchange between centres, a silylation, an addition to an oxo or a transfer of O."], "members": [{"member": "WH2Cp2 + Al(CH3)3 → WH2(CH3)Cp + Al(CH3)2Cp (Cp is cyclopentadienyl, C5H5)", "note": "Its own record has doubts.", "ωB97M-V": 221.6, "PW6B95-D3(BJ)": 221.9, "PBE0-D3(BJ)": 223.6, "r²SCAN-D4": 211.0}, {"member": "WH2Cp2 + AlCl3 → WH2CpCl + AlCpCl2 (Cp is cyclopentadienyl, C5H5)", "note": "Its own record has doubts.", "ωB97M-V": 171.3, "PW6B95-D3(BJ)": 165.5, "PBE0-D3(BJ)": 166.9, "r²SCAN-D4": 159.1}, {"member": "WH2Cp2 + AlH3 → WH3Cp + AlH2Cp (Cp is cyclopentadienyl, C5H5) (WH3Cp as a triplet)", "note": "Its own record has doubts.", "ωB97M-V": 239.0, "PW6B95-D3(BJ)": 252.2, "PBE0-D3(BJ)": 240.9, "r²SCAN-D4": 227.8}, {"member": "WH2Cp2 + CH3C(O)OH → WH2(CH3C(O)O)Cp + CpH (Cp is cyclopentadienyl, C5H5)", "ωB97M-V": 130.5, "PW6B95-D3(BJ)": 140.9, "PBE0-D3(BJ)": 143.4, "r²SCAN-D4": 122.0}, {"member": "WH2Cp2 + CH3CH2OH → WH2(CH3CH2O)Cp + CpH (Cp is cyclopentadienyl, C5H5)", "note": "Its own record has doubts.", "ωB97M-V": 122.1, "PW6B95-D3(BJ)": 131.0, "PBE0-D3(BJ)": 130.4, "r²SCAN-D4": 110.7}, {"member": "WH2Cp2 + CH3OH → WH2(CH3O)Cp + CpH (Cp is cyclopentadienyl, C5H5)", "note": "Its own record has doubts.", "ωB97M-V": 125.2, "PW6B95-D3(BJ)": 133.5, "PBE0-D3(BJ)": 133.3, "r²SCAN-D4": 113.6}, {"member": "WH2Cp2 + CH3SH → WH2(CH3S)Cp + CpH (Cp is cyclopentadienyl, C5H5)", "note": "Its own record has doubts.", "ωB97M-V": 157.6, "PW6B95-D3(BJ)": 160.0, "PBE0-D3(BJ)": 156.3, "r²SCAN-D4": 145.8}, {"member": "WH2Cp2 + HBr → WH2CpBr + CpH (Cp is cyclopentadienyl, C5H5)", "ωB97M-V": 120.4, "PW6B95-D3(BJ)": 123.7, "PBE0-D3(BJ)": 120.5, "r²SCAN-D4": 108.9}, {"member": "WH2Cp2 + HCOOH → WH2(HCOO)Cp + CpH (Cp is cyclopentadienyl, C5H5)", "ωB97M-V": 139.4, "PW6B95-D3(BJ)": 149.9, "PBE0-D3(BJ)": 152.8, "r²SCAN-D4": 131.6}, {"member": "WH2Cp2 + HCl → WH2CpCl + CpH (Cp is cyclopentadienyl, C5H5)", "note": "Its own record has doubts.", "ωB97M-V": 120.3, "PW6B95-D3(BJ)": 124.8, "PBE0-D3(BJ)": 122.1, "r²SCAN-D4": 108.0}, {"member": "WH2Cp2 + HI → WH2CpI + CpH (Cp is cyclopentadienyl, C5H5)", "ωB97M-V": 133.6, "PW6B95-D3(BJ)": 134.4, "PBE0-D3(BJ)": 130.4, "r²SCAN-D4": 121.1}, {"member": "WH2Cp2 + N2H4 → WH2(NH2NH)Cp + CpH (Cp is cyclopentadienyl, C5H5)", "ωB97M-V": 130.1, "PW6B95-D3(BJ)": 140.1, "PBE0-D3(BJ)": 137.7, "r²SCAN-D4": 121.2}, {"member": "WH2Cp2 + PH3 → WH2(PH2)Cp + CpH (Cp is cyclopentadienyl, C5H5)", "ωB97M-V": 236.9, "PW6B95-D3(BJ)": 241.6, "PBE0-D3(BJ)": 237.2, "r²SCAN-D4": 231.6}, {"member": "WH2Cp2 + SiH4 → WH2(SiH3)Cp + CpH (Cp is cyclopentadienyl, C5H5) (WH2(SiH3)Cp as a triplet)", "note": "Its own record has doubts.", "ωB97M-V": 262.6, "PW6B95-D3(BJ)": 282.0, "PBE0-D3(BJ)": 262.8, "r²SCAN-D4": 260.0}], "agreement": {"margin": 4.0, "all methods": {"on_each_member's_sign": {"agree": 14, "disagree": 0}, "on_each_pair's_order": {"agree": 80, "disagree": 0, "too_close_to_tell": 11}}, "PW6B95-D3(BJ) against ωB97M-V": {"on_each_member's_sign": {"agree": 14, "disagree": 0}, "on_each_pair's_order": {"agree": 81, "disagree": 0, "too_close_to_tell": 10}, "mean_difference": 6.49, "mean_absolute_difference_as_percent_of_the_mean_size": 4.4, "mean_absolute_difference_in_changes_between_members_as_percent_of_their_mean_size": 12.9}, "PBE0-D3(BJ) against ωB97M-V": {"on_each_member's_sign": {"agree": 14, "disagree": 0}, "on_each_pair's_order": {"agree": 80, "disagree": 0, "too_close_to_tell": 11}, "mean_difference": 3.41, "mean_absolute_difference_as_percent_of_the_mean_size": 2.8, "mean_absolute_difference_in_changes_between_members_as_percent_of_their_mean_size": 11.5}, "r²SCAN-D4 against ωB97M-V": {"on_each_member's_sign": {"agree": 14, "disagree": 0}, "on_each_pair's_order": {"agree": 83, "disagree": 0, "too_close_to_tell": 8}, "mean_difference": -9.87, "mean_absolute_difference_as_percent_of_the_mean_size": 6.0, "mean_absolute_difference_in_changes_between_members_as_percent_of_their_mean_size": 5.5}}}, {"quantity": "the enthalpy of the fastest path's highest saddle over the free reactants at 298 K, in kJ/mol", "methods_and_checks": ["Single points in def2-TZVPD in PySCF, on ωB97X-D3(BJ) structures (or in a few cases ωB97X-V's) that the learned potential OrbMol-v2 proposed, with harmonic thermal terms. Each is one reaction of free molecules in the gas, which was listed by rule, and the pair may react faster in another way. Against measurements on small molecules, ωB97M-V missed three of our five marks. Its reaction enthalpies are off by 7 kJ/mol on average (8%) in 27 cases with no transition metal, which passed, and by 20 (24%) in 14 with one, which missed. Its 16 rates of abstraction are off threefold on average, which passed. Its 12 other rates are off twentyfold, and their changes between like cases by 106%, which missed. The worst are its only two of transition metals: Ti(NMe2)4 with NH3 is ten million times too slow, for no known reason, and Fe(CO)4 with H2, which changes spin, 20,000 times too fast. Its 20 activation energies are off by 7 kJ/mol (42%), which missed. In that order CCSD(T), which lacks that Ti case, is off by 6%, 16%, elevenfold, eightfold and 21%. Four more cases have no calculated rate. Nearly all the rates are of silanes and germanes, and none is of Mo, W, Ru, Rh or Ir, nor of an exchange between centres, a silylation, an addition to an oxo or a transfer of O."], "members": [{"member": "WH2Cp2 + Al(CH3)3 → WH2(CH3)Cp + Al(CH3)2Cp (Cp is cyclopentadienyl, C5H5)", "note": "Its own record has doubts.", "ωB97M-V": 139.6, "PW6B95-D3(BJ)": 132.7, "PBE0-D3(BJ)": 132.2, "r²SCAN-D4": 135.3}, {"member": "WH2Cp2 + AlH3 → WH3Cp + AlH2Cp (Cp is cyclopentadienyl, C5H5) (WH3Cp as a triplet)", "note": "Its own record has doubts.", "ωB97M-V": 72.9, "PW6B95-D3(BJ)": 58.2, "PBE0-D3(BJ)": 51.7, "r²SCAN-D4": 46.6}, {"member": "WH2Cp2 + CH3C(O)OH → WH2(CH3C(O)O)Cp + CpH (Cp is cyclopentadienyl, C5H5)", "ωB97M-V": 145.9, "PW6B95-D3(BJ)": 138.0, "PBE0-D3(BJ)": 138.9, "r²SCAN-D4": 126.1}, {"member": "WH2Cp2 + CH3CH2OH → WH2(CH3CH2O)Cp + CpH (Cp is cyclopentadienyl, C5H5)", "note": "Its own record has doubts.", "ωB97M-V": 149.6, "PW6B95-D3(BJ)": 151.5, "PBE0-D3(BJ)": 135.0, "r²SCAN-D4": 112.5}, {"member": "WH2Cp2 + CH3OH → WH2(CH3O)Cp + CpH (Cp is cyclopentadienyl, C5H5)", "note": "Its own record has doubts.", "ωB97M-V": 150.4, "PW6B95-D3(BJ)": 151.9, "PBE0-D3(BJ)": 135.9, "r²SCAN-D4": 113.1}, {"member": "WH2Cp2 + CH3SH → WH2(CH3S)Cp + CpH (Cp is cyclopentadienyl, C5H5)", "note": "Its own record has doubts.", "ωB97M-V": 147.2, "PW6B95-D3(BJ)": 138.0, "PBE0-D3(BJ)": 114.8, "r²SCAN-D4": 105.7}, {"member": "WH2Cp2 + HCOOH → WH2(HCOO)Cp + CpH (Cp is cyclopentadienyl, C5H5)", "ωB97M-V": 134.7, "PW6B95-D3(BJ)": 125.9, "PBE0-D3(BJ)": 127.0, "r²SCAN-D4": 114.0}, {"member": "WH2Cp2 + HCl → WH2CpCl + CpH (Cp is cyclopentadienyl, C5H5)", "note": "Its own record has doubts.", "ωB97M-V": 110.7, "PW6B95-D3(BJ)": 100.9, "PBE0-D3(BJ)": 100.4, "r²SCAN-D4": 92.4}, {"member": "WH2Cp2 + HI → WH2CpI + CpH (Cp is cyclopentadienyl, C5H5)", "ωB97M-V": 89.3, "PW6B95-D3(BJ)": 78.9, "PBE0-D3(BJ)": 70.3, "r²SCAN-D4": 68.2}, {"member": "WH2Cp2 + N2H4 → WH2(NH2NH)Cp + CpH (Cp is cyclopentadienyl, C5H5)", "ωB97M-V": 155.2, "PW6B95-D3(BJ)": 157.8, "PBE0-D3(BJ)": 144.3, "r²SCAN-D4": 125.8}, {"member": "WH2Cp2 + PH3 → WH2(PH2)Cp + CpH (Cp is cyclopentadienyl, C5H5)", "ωB97M-V": 188.9, "PW6B95-D3(BJ)": 187.0, "PBE0-D3(BJ)": 170.3, "r²SCAN-D4": 166.9}, {"member": "WH2Cp2 + SiH4 → WH2(SiH3)Cp + CpH (Cp is cyclopentadienyl, C5H5) (WH2(SiH3)Cp as a triplet)", "note": "Its own record has doubts.", "ωB97M-V": 184.8, "PW6B95-D3(BJ)": 180.1, "PBE0-D3(BJ)": 172.7, "r²SCAN-D4": 175.1}], "agreement": {"margin": 4.0, "all methods": {"on_each_member's_sign": {"agree": 12, "disagree": 0}, "on_each_pair's_order": {"agree": 50, "disagree": 9, "too_close_to_tell": 7}}, "PW6B95-D3(BJ) against ωB97M-V": {"on_each_member's_sign": {"agree": 12, "disagree": 0}, "on_each_pair's_order": {"agree": 61, "disagree": 0, "too_close_to_tell": 5}, "mean_difference": -5.69, "mean_absolute_difference_as_percent_of_the_mean_size": 4.8, "mean_absolute_difference_in_changes_between_members_as_percent_of_their_mean_size": 16.8}, "PBE0-D3(BJ) against ωB97M-V": {"on_each_member's_sign": {"agree": 12, "disagree": 0}, "on_each_pair's_order": {"agree": 55, "disagree": 2, "too_close_to_tell": 9}, "mean_difference": -14.6, "mean_absolute_difference_as_percent_of_the_mean_size": 10.5, "mean_absolute_difference_in_changes_between_members_as_percent_of_their_mean_size": 21.0}, "r²SCAN-D4 against ωB97M-V": {"on_each_member's_sign": {"agree": 12, "disagree": 0}, "on_each_pair's_order": {"agree": 50, "disagree": 8, "too_close_to_tell": 8}, "mean_difference": -24.0, "mean_absolute_difference_as_percent_of_the_mean_size": 17.2, "mean_absolute_difference_in_changes_between_members_as_percent_of_their_mean_size": 33.4}}}]}